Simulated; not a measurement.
{"formula": "CmWN3", "space_group": "Ama2", "property": "effective masses", "method": {"name": "r²SCAN without spin–orbit coupling or phonons, as the bare bands' conductivity masses, averaged over each edge's carriers at 300 K", "program": "The DFT code and BoltzTraP2 26.3.1"}, "notes": ["A carrier's mass is the harmonic mean over directions.", "The distance to the next band is the least at one k-point, among the states within 0.1 eV of the edge.", "The moments are held in their order, which a real crystal may have lost at 300 K. Another order, even of nearly the same energy, can halve or double a heavy mass.", "In reality an actinide's 5f bands are much changed by spin–orbit coupling and by correlation, which are left out, so the figures for any edge that is made of them are only a rough guide.", "The remaining notes are on the crystal's structure and ground state.", "Nearly all the compounds of Cm from which the hull is built are copies of like elements' compounds, so a missing competing phase is likelier than usual.", "The gap in r²SCAN is typically 20 to 30% too narrow, by our tests.", "With spin–orbit coupling a gap in r²SCAN is usually too narrow, so it needn't be nearer the real one than the gap without.", "r²SCAN can choose the wrong magnetic order, or give one to a crystal that really has none."], "caution": "Some of these results are doubtful; see the notes after them.", "values": {"electron_mass_mₑ": 0.73, "electron_masses_by_direction_mₑ": {"along a": 0.43, "along c": 0.65, "along b": 3.5}, "electron_density_of_states_mass_mₑ": 0.91, "effective_density_of_conduction_states_at_300_K_per_cm3": 2.2e+19, "distance_to_the_next_conduction_band_of_its_spin_eV": 0.68, "hole_mass_mₑ": 5.3, "hole_masses_by_direction_mₑ": {"along c": 3.0, "along a": 4.8, "along b": 36}, "hole_density_of_states_mass_mₑ": 9.8, "effective_density_of_valence_states_at_300_K_per_cm3": 7.8e+20, "distance_to_the_next_valence_band_of_its_spin_eV": 0.01}, "structure": {"cell": {"a": 3.812, "b": 14.601, "c": 5.585}, "sites": [["Cm", "4b", 0.25, 0.1717, 0], ["W", "4b", 0.25, 0.4128, 0.0426], ["N", "4b", 0.25, 0.0548, 0.6197], ["N", "4b", 0.25, 0.3068, 0.2268], ["N", "4b", 0.25, 0.3786, 0.7332]], "relaxed_in": "r²SCAN", "starting_structure": "a guess, made by putting other elements into another crystal's structure, with its cell estimated from like compounds, by learned potentials and a fit to DFT's volumes"}, "ground_state": {"method": "r²SCAN", "program": "dft", "energy_above_hull_meV_per_atom": 19, "magnetic_order": "antiferromagnetic"}, "notes_on_the_results": {"notes": ["The magnetic cell is twice as large as the crystal's primitive cell. That folds the bands, so the next band can be the same one, brought from another wavevector.", "The remaining notes are on the crystal's structure and ground state.", "The crystal lies 19 meV per atom above another structure of this formula, one built by analogy with a form of YWN₃, in space group C2/c."], "on_the_method": {"known_error": "We have no test on magnets or on bands as narrow as its holes', whose masses depend strongly on the functional, and whose real carriers often hop as small polarons."}}, "run_times": {"this_property": ["r²SCAN single point with band energies, 7 runs (20 atoms, 120 k-points, spin-polarised): from 38 s (bands at 1 k-point) to 5.0 min (bands at 283 k-points) on 16 vCPUs (Intel Xeon), summing to 22 min.", "BoltzTraP2, band interpolation and Boltzmann transport (20 atoms, 10 bands, 673 irreducible k-points): 20 s on 4 vCPUs (AMD EPYC).", "Together these used 6.0 vCPU-hours."]}}